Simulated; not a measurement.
{"property": "energy of slip along a plane", "host": "Ga2O3", "host_structure": "corundum-type", "slip": "slip by 1/3[1 1 -2 0] on (0 0 0 1)", "series": ["The slip by 1/3[1 1 -2 0] on (0 0 0 1) in corundum-type crystals", "Slip in corundum-type Ga2O3"], "definition": "It's the generalised stacking-fault energy: the excess over the perfect crystal, for each unit of area, as the crystal above a plane slips on that below. Its highest value is the unstable fault energy, and isn't a dislocation's Peierls barrier. On the straight path the atoms and the cell relax only along the normal. On the free path they also relax sideways, at right angles to the vector. No atom relaxes along the vector, and the plane keeps its smallest cell, so a lower route may exist. This slip was chosen for its wide gap and short vector, and needn't be one that the crystal uses. Where the plane has unlike gaps between its layers of atoms, the curve is for one of them, which the structure shows.", "method": "r²SCAN, with plane waves and PAW, in a leaning periodic cell of 50 atoms with no vacuum, and one slip plane in its 22 Å. The learned potential PET-MAD mapped 187 shifts, up to 1.7 Å to either side of the straight path, in each of 2 gaps between atomic planes, and chose the gap. Its lowest route gave the free path's starts. The plane waves faded out smoothly about a cutoff of 540 eV, with Gaussian smearing of 0.05 eV, and energies are taken to zero width. It was relaxed on 6×6×1 k-points, and its energy is on 9×9×1. The DFT code's search for lower electronic states ran on each final structure, and included magnetic ones. HSE06, PBEsol and LDA repeated the highest points as single points on r²SCAN's structures, at 510, 510 and 510 eV. The structures were scaled by 1.002 for PBEsol and 0.992 for LDA, which brings the pure host to that functional's own volume. HSE06 took the coarser mesh, and its energies add r²SCAN's change from that to the finer one. There is no spin–orbit coupling, and no vibration or temperature. Neighbours are listed out to 2.35 Å, or to 1.22 times the nearest one's distance if that is more.", "known_errors": "The energy of slip hasn't been checked against measurements. Cells half as long again moved six curves' tops by 0.3% on average. A search on a wider grid, with about four times the points, found no lower unbroken path for any of 20 curves drawn at random.", "geometry_r2SCAN": {"vector_in_the_printed_cells_ang": [-4.986, 0.0, 0.0], "its_length_ang": 4.986, "gap_between_the_atomic_planes_ang": 0.595}, "straight_path": {"highest_energy_mJ_per_m2": {"r2SCAN": 2627, "HSE06": 2439, "PBEsol": 2434, "LDA": 2803}, "agreement": "The methods agree on the sign. They span 369, or 14% of their mean size.", "its_share_of_the_vector": 0.56, "steepest_slope_r2SCAN_GPa": 27.71, "curve_r2SCAN": {"share_of_the_vector": [0.062, 0.125, 0.188, 0.25, 0.312, 0.375, 0.438, 0.5, 0.562, 0.625, 0.688, 0.75, 0.812, 0.875, 0.938], "energy_mJ_per_m2": [330, 810, 1095, 1321, 1587, 1927, 2323, 2580, 2627, 2614, 2553, 2377, 1783, 943, 296], "restoring_stress_GPa": [17.38, 11.79, 7.45, 7.56, 9.64, 12.18, 12.31, 3.6, 0.29, -1.08, -3.16, -9.76, -26.85, -24.76, -16.39], "expansion_along_the_normal_ang": [0.04, 0.14, 0.23, 0.29, 0.33, 0.37, 0.45, 0.78, 1.09, 1.11, 0.92, 0.58, 0.23, 0.11, 0.03], "gap_on_the_mesh_eV": [3.72, 3.55, 3.45, 3.43, 3.42, 3.38, 3.27, 3.13, 3.2, 3.19, 3.11, 2.92, 2.98, 3.41, 3.73], "shortest_distance_across_the_plane_ang": ["O–Ga 1.95", "O–Ga 1.95", "Ga–O 1.98", "Ga–O 2.00", "O–Ga 2.04", "O–Ga 2.12", "Ga–O 2.31", "O–Ga 2.94", "Ga–Ga 3.37", "O–O 3.37", "O–O 3.19", "Ga–O 2.85", "O–Ga 2.25", "Ga–O 2.07", "O–Ga 2.03"]}, "at_the_highest_point_r2SCAN": {"on_the_coarser_mesh_mJ_per_m2": 2627, "nearest_inequivalent_atoms": [{"element": "Ga", "height_ang": -2.95, "neighbours_ang": "4 O at 1.976, 1 O at 1.979, 1 O at 1.998", "bader_charge_e": 2.03}, {"element": "Ga", "height_ang": -2.49, "neighbours_ang": "2 O at 1.919, 1 O at 1.933, 3 O at 2.062", "bader_charge_e": 1.99}, {"element": "O", "height_ang": -1.69, "neighbours_ang": "1 Ga at 1.749, 1 Ga at 1.917, 1 Ga at 1.974", "bader_charge_e": -1.28}, {"element": "O", "height_ang": -1.68, "neighbours_ang": "1 Ga at 1.748, 1 Ga at 1.921, 1 Ga at 1.979", "bader_charge_e": -1.29}, {"element": "O", "height_ang": -1.65, "neighbours_ang": "1 Ga at 1.746, 1 Ga at 1.933, 1 Ga at 1.998", "bader_charge_e": -1.28}, {"element": "Ga", "height_ang": -1.51, "neighbours_ang": "3 O at 1.748", "bader_charge_e": 1.88}], "cell_ang": [[4.986, 0.0, 0.0], [2.493, 4.318, 0.0], [-0.312, -1.439, 23.491]], "atoms_ang": ["Ga 2.493 1.439 0.305", "O 4.229 1.311 1.128", "O 6.721 3.007 1.128", "O 1.514 0.000 1.128", "Ga 4.986 2.878 1.943", "Ga 4.986 0.000 2.553", "O 5.742 1.567 3.369", "O 3.250 -0.128 3.368", "O 3.472 2.878 3.369", "Ga 2.493 1.439 4.211", "Ga 4.986 2.878 4.757", "O 1.736 2.750 5.621", "O 1.736 0.128 5.620", "O 4.007 1.439 5.623", "Ga 4.986 0.000 6.559", "Ga 2.493 1.439 7.022", "O 3.250 3.007 7.825", "O 5.742 1.311 7.834", "O 3.472 0.000 7.863", "Ga 4.986 2.878 7.999", "Ga 2.181 0.000 11.027", "O 3.917 -0.128 11.201", "O 1.424 1.567 11.193", "O 3.695 2.878 11.163", "Ga 4.674 1.439 12.005", "Ga 2.181 2.878 12.468", "O 0.445 0.128 13.405", "O 5.431 2.750 13.407", "O 3.160 1.439 13.403", "Ga 2.181 0.000 14.269", "Ga 4.674 1.439 14.816", "O 1.424 1.311 15.658", "O 3.917 3.007 15.658", "O 3.695 0.000 15.657", "Ga 2.181 2.878 16.474", "Ga 2.181 0.000 17.084", "O 2.938 1.567 17.899", "O 0.445 -0.128 17.899", "O 5.653 2.878 17.899", "Ga 4.674 1.439 18.721", "Ga 2.181 2.878 19.315", "O 3.917 2.750 20.139", "O 3.917 0.128 20.139", "O 6.188 1.439 20.139", "Ga 2.181 0.000 20.962", "Ga 4.674 1.439 21.556", "O 2.938 -1.311 22.379", "O 2.938 1.311 22.379", "O 0.667 0.000 22.379", "Ga 2.181 2.878 23.203"]}}, "free_path": "It leapt 3.5 Å sideways between two points, past a ridge that wasn't calculated, so it gives no barrier.", "perfect_crystal_r2SCAN": {"space_group": "R-3c (167)", "unstrained_cell_to_which_the_indices_refer": {"a_ang": 4.986, "b_ang": 4.986, "c_ang": 13.443, "alpha": 90.0, "beta": 90.0, "gamma": 120.0}, "bulk_modulus_at_fixed_shape_and_sites_GPa": 236, "unstrained_gap_eV": 3.55, "atoms": [{"element": "Ga", "neighbours_ang": "3 O at 1.925, 3 O at 2.074", "bader_charge_e": 2.01}, {"element": "O", "neighbours_ang": "2 Ga at 1.925, 2 Ga at 2.074", "bader_charge_e": -1.34}]}, "run_times": ["r²SCAN relaxation of the perfect crystal, in the DFT code (10 atoms): 29 s on 8 vCPUs (AMD EPYC).", "a search of paths of slip on the learned potential PET-MAD (30 atoms): 177 s on 16 vCPUs (AMD EPYC).", "r²SCAN single points of the perfect crystal, in the DFT code (50 atoms): 131 s on 8 vCPUs (AMD EPYC).", "r²SCAN relaxations and single points along a slip, in the DFT code, 31 runs (50 atoms): 106 to 1,377 s each on 16 vCPUs (AMD EPYC, Intel Xeon).", "HSE06 single points on r²SCAN's structures, in the DFT code (50 atoms): 1,242 s on 16 vCPUs (AMD EPYC).", "PBEsol search for the perfect crystal's volume, in the DFT code (10 atoms): 14 s on 8 vCPUs (AMD EPYC).", "PBEsol single points on r²SCAN's structures, in the DFT code (50 atoms): 140 s on 16 vCPUs (AMD EPYC).", "LDA search for the perfect crystal's volume, in the DFT code (10 atoms): 13 s on 8 vCPUs (AMD EPYC).", "LDA single points on r²SCAN's structures, in the DFT code (50 atoms): 366 s on 16 vCPUs (Intel Xeon)."]}